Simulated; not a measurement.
{"series": "Thermal ALD from Ir(CH2CHCH2)3 and NH3", "what_changes": "the film or its face", "about": "These values are gathered from the members' own records, and the series may have further members that aren't given here. A pair of members is compared in the methods that have both. The methods disagree on it if two put it in opposite orders, each by more than any stated margin, and it's otherwise too close to tell if one is within that margin. Signs are counted likewise. A percentage is null where the mean size is within the margin. Agreement between methods doesn't show that they're right.", "quantities": [{"quantity": "the lowest temperature at which the film grows, limited or not, in K", "methods_and_checks": ["Our own mean-field simulations of thermal ALD on one face of the film, every 25 °C from 50 to 650 °C, with rate constants from plane-wave DFT: rev-vdW-DF2's structures and vibrations, and each functional's single points. Doses are 10 Pa of the precursor for 2 s and 100 Pa of each co-reactant for 10 s. optB88-vdW is close kin to rev-vdW-DF2, and RPBE has no dispersion, which can give a molecule a false barrier to landing. The model has only the film's own surface and buries free carbon only where a quantity says so, so it can miss the decomposition that ends a real window. It assumes that by-products never return, so that an uphill cycle can run, that a dose of Si or B limits itself, and that just one layer of a compound film can react in a cycle, and mixes freely. It also assumes that H and a co-reactant's own species don't crowd the precursor's, though in DFT's layers they do. Many windows rest on that, so a note gives rev-vdW-DF2's value with shared crowding where it differs. Each cycle has its own list of steps, whose choice can change a carbon-bearing precursor's growth hundreds of times, and decide whether there is any. A full layer can jam, since a step's products need their whole size in it, which can give a false lack of growth. Growth can be very sensitive to those sizes: making one residue 7% smaller cut one cycle's a hundredfold, and giving fragments that differ only in H their own sizes, in place of one, moved some onsets by over 200 K, in several functionals alike. Growth counts as the film's where it's near its composition, the precursor doesn't go on depositing with its residues, and no one foreign solid stays favoured, with over one atom a nm² of its foreign elements on the face, through all the doses (in unlimited growth, the precursor's) of the last cycle, or of most of the last ones where they swing. One usually is after some dose, so a real film may be impure. Growth doesn't count as self-limited where a longer dose of the precursor, or of a co-reactant with Al or Zn, was found to raise the deposit steeply, to several layers. All four functionals put every checked deposition from a halide, a carbonyl or RuO4 too far uphill, by about half of its enthalpy's mean size, so a lack of growth, or etching, may be false even where they agree. This model missed our pass mark against published processes (70% of each outcome right, and temperatures within 50 K, better than guessing their median and 75% in order). So did an earlier version, whose cases guided its changes. It ran at its own doses, on flat faces, and is fitted to no case, but wasn't built blind to any. Growth counted, self-limited or not, at any temperature that the paper tried, unless one foreign solid stayed favoured. The figures are rev-vdW-DF2's. Its new cases are too few for a pass. Of 6 processes that grew the metal, it grew it in 3, but all of those are just old cases with one more dose. In 6 that grew an oxide or a nitride, it grew no metal, but nothing else either. For 7 precursors, its temperatures of decomposition were a mean 219 K from the published ones (42% of the absolute temperature; +162 K with its sign), or 120 K (23%; +40 K) if their carbon can become graphite, against 85 K for guessing their median. Many of the published ones are only upper bounds, and one is disputed. On the old cases, which are no test of the changes, it grew the metal in 19 of the 24 that did (RPBE in 4, and rev-vdW-DF2 in 2 if every adsorbate crowds every other), and wrongly in 3 of the 11 that didn't. It was off by 78 K (16%; +58 K) in 18 lowest reported temperatures of growth, against 47 K for guessing, and by 267 K (50%; +255 K) in 8 of decomposition, or 126 K (24%; +37 K) with graphite, against 86 K. Temperatures outside 50 to 650 °C count as those ends, and without graphite 9 of the 15 precursors didn't decompose below 650 °C. Most of the processes that grew the metal burn the ligands of Ru, Rh or Ir, and none confirms the model's growth from a chloride, or of a silicide or an aluminide. The model also missed our pass mark on published processes for Co, Cu, Ni, Pt, W and four nitrides, with no silicide or aluminide among them. They were listed beforehand, but the model was then changed after runs on closely related cycles, and a few weren't calculated. In rev-vdW-DF2 it grew the metal in 13 of 15 that did (7 if every adsorbate crowds every other, and 4 in RPBE), though two of those were only a Cu precursor's own decomposition. The count stayed at 13 until more of nitrogen's steps were added, which made it 14, but that came after these results had been seen, so the gain is no test. It grew the metal in just 2 of 12 more that had been set aside as poorer tests. It grew a conducting nitride in 2 of 10 that did, and only from 450 °C. Of 28 that gave an oxide, another nitride or nothing, it wrongly grew the conductor in 11 (4 with that crowding), and nothing in 14. With O₂ or O₃ as the only co-reactant, all 12 processes of Co, Cu, Ni and W really gave oxides, but it gave the metal in 7. It was off by a mean 122 K (23% of the absolute temperature; +89 K with its sign) in 11 lowest reported temperatures of growth, most of all on the nitrides, against 79 K for guessing their median. In 11 temperatures of decomposition, many only bounds and none on Cu or Ni, it was off by 264 K (51%; +264 K), or 135 K (26%; +84 K) with graphite, against 66 K. Those figures count as 650 °C the 2 that didn't grow below that, and the 7 that didn't decompose (1 with graphite)."], "members": [{"member": "Ir(100)", "note": "With shared crowding, none. The cycles already deposit from 598 K in optB88-vdW (solid C), and only the favouring of that solid keeps this from counting. How much of it would form wasn't calculated. At 375 °C rev-vdW-DF2 favours solid C after Ir(CH2CHCH2)3, by 1.09 eV an atom. The model keeps such atoms on top, for another dose to remove, so a real film may be less pure, or that solid. The precursor's carbon has no sink in the model's main runs, so any that stays shuts the face, and limits the growth by assumption. A lack of deposition by the precursor alone, or a window's upper end, is therefore no sign that it's stable. In the other limit, if its carbon can also become graphite with no barrier, which may be too easy, the precursor alone first goes on depositing at 150 °C in rev-vdW-DF2. Only bare C atoms and chains become graphite, so any other fragments can jam the face, and delay that by over 100 K. At 300 °C in optB88-vdW the cycles don't settle, but swing, and their mean is given. Such swings need the model's uniform layer, and may not be real.", "rev-vdW-DF2": 623.0, "r²SCAN+rVV10": 673.0, "optB88-vdW": 623.0, "RPBE": 873.0}, {"member": "Ir(111)", "note": "None up to 923 K in r²SCAN+rVV10 and RPBE. With shared crowding, none. The cycles already deposit from 573 K in rev-vdW-DF2 (solid C), 573 K in r²SCAN+rVV10 (solid C) and 573 K in optB88-vdW (solid C), and only the favouring of that solid keeps this from counting. How much of it would form wasn't calculated. At 375 °C rev-vdW-DF2 favours solid C after Ir(CH2CHCH2)3, by 1.14 eV an atom. The model keeps such atoms on top, for another dose to remove, so a real film may be less pure, or that solid. As the precursor lands, a ligand already lets go of much of its hold on the metal, so its binding includes that, and its first barriers aren't those of the whole molecule. Whether a search finds such a form is partly chance, and can make similar precursors' binding differ by over 2 eV. The precursor's carbon has no sink in the model's main runs, so any that stays shuts the face, and limits the growth by assumption. A lack of deposition by the precursor alone, or a window's upper end, is therefore no sign that it's stable. In the other limit, if its carbon can also become graphite with no barrier, which may be too easy, the precursor alone first goes on depositing at 200 °C in rev-vdW-DF2. Only bare C atoms and chains become graphite, so any other fragments can jam the face, and delay that by over 100 K.", "rev-vdW-DF2": 623.0, "optB88-vdW": 623.0}, {"member": "Ir(211)", "note": "None up to 923 K in RPBE. With shared crowding, none. The cycles already deposit from 323 K in rev-vdW-DF2 (solid C), 323 K in r²SCAN+rVV10 (solid C), 323 K in optB88-vdW (solid C) and 523 K in RPBE (solid C), and only the favouring of that solid keeps this from counting. How much of it would form wasn't calculated. At 300 °C rev-vdW-DF2 favours solid C after Ir(CH2CHCH2)3, by 1.25 eV an atom. The model keeps such atoms on top, for another dose to remove, so a real film may be less pure, or that solid. In the model all sites are alike, and each fragment and top has the best place that was found, so on this face every site can act as the step's edge, and the terraces have no paths of their own. As the precursor lands, a ligand already lets go of much of its hold on the metal, so its binding includes that, and its first barriers aren't those of the whole molecule. Whether a search finds such a form is partly chance, and can make similar precursors' binding differ by over 2 eV. The precursor's carbon has no sink in the model's main runs, so any that stays shuts the face, and limits the growth by assumption. A lack of deposition by the precursor alone, or a window's upper end, is therefore no sign that it's stable. In the other limit, if its carbon can also become graphite with no barrier, which may be too easy, the precursor alone first goes on depositing at 50 °C in rev-vdW-DF2. Only bare C atoms and chains become graphite, so any other fragments can jam the face, and delay that by over 100 K. Growth counts as self-limited at 250 to 300 °C in rev-vdW-DF2; 350 °C in r²SCAN+rVV10; 100 and 250 to 300 °C in optB88-vdW, though it's unlimited at a lower temperature. Only thresholds tell the two apart, so it may still rise in step with the dose. ", "rev-vdW-DF2": 573.0, "r²SCAN+rVV10": 623.0, "optB88-vdW": 573.0}], "agreement": {"all methods but RPBE": {"on_each_member's_sign": {"agree": 3, "disagree": 0}, "on_each_pair's_order": {"agree": 2, "disagree": 0, "too_close_to_tell": 1}}, "all methods": {"on_each_member's_sign": {"agree": 3, "disagree": 0}, "on_each_pair's_order": {"agree": 2, "disagree": 0, "too_close_to_tell": 1}}, "optB88-vdW against rev-vdW-DF2": {"on_each_member's_sign": {"agree": 3, "disagree": 0}, "on_each_pair's_order": {"agree": 2, "disagree": 0, "too_close_to_tell": 1}, "mean_difference": 0.0, "mean_absolute_difference_as_percent_of_the_mean_size": 0.0, "mean_absolute_difference_in_changes_between_members_as_percent_of_their_mean_size": 0.0}, "r²SCAN+rVV10 against rev-vdW-DF2": {"on_each_member's_sign": {"agree": 2, "disagree": 0}, "on_each_pair's_order": {"agree": 1, "disagree": 0}, "mean_difference": 50.0, "mean_absolute_difference_as_percent_of_the_mean_size": 8.4, "mean_absolute_difference_in_changes_between_members_as_percent_of_their_mean_size": 0.0}}}, {"quantity": "the lowest temperature at which the precursor by itself goes on depositing its metal, or a carbide, nitride, oxide or phosphide of it, in K", "methods_and_checks": ["Our own mean-field simulations of thermal ALD on one face of the film, every 25 °C from 50 to 650 °C, with rate constants from plane-wave DFT: rev-vdW-DF2's structures and vibrations, and each functional's single points. Doses are 10 Pa of the precursor for 2 s and 100 Pa of each co-reactant for 10 s. optB88-vdW is close kin to rev-vdW-DF2, and RPBE has no dispersion, which can give a molecule a false barrier to landing. The model has only the film's own surface and buries free carbon only where a quantity says so, so it can miss the decomposition that ends a real window. It assumes that by-products never return, so that an uphill cycle can run, that a dose of Si or B limits itself, and that just one layer of a compound film can react in a cycle, and mixes freely. It also assumes that H and a co-reactant's own species don't crowd the precursor's, though in DFT's layers they do. Many windows rest on that, so a note gives rev-vdW-DF2's value with shared crowding where it differs. Each cycle has its own list of steps, whose choice can change a carbon-bearing precursor's growth hundreds of times, and decide whether there is any. A full layer can jam, since a step's products need their whole size in it, which can give a false lack of growth. Growth can be very sensitive to those sizes: making one residue 7% smaller cut one cycle's a hundredfold, and giving fragments that differ only in H their own sizes, in place of one, moved some onsets by over 200 K, in several functionals alike. Growth counts as the film's where it's near its composition, the precursor doesn't go on depositing with its residues, and no one foreign solid stays favoured, with over one atom a nm² of its foreign elements on the face, through all the doses (in unlimited growth, the precursor's) of the last cycle, or of most of the last ones where they swing. One usually is after some dose, so a real film may be impure. Growth doesn't count as self-limited where a longer dose of the precursor, or of a co-reactant with Al or Zn, was found to raise the deposit steeply, to several layers. All four functionals put every checked deposition from a halide, a carbonyl or RuO4 too far uphill, by about half of its enthalpy's mean size, so a lack of growth, or etching, may be false even where they agree. This model missed our pass mark against published processes (70% of each outcome right, and temperatures within 50 K, better than guessing their median and 75% in order). So did an earlier version, whose cases guided its changes. It ran at its own doses, on flat faces, and is fitted to no case, but wasn't built blind to any. Growth counted, self-limited or not, at any temperature that the paper tried, unless one foreign solid stayed favoured. The figures are rev-vdW-DF2's. Its new cases are too few for a pass. Of 6 processes that grew the metal, it grew it in 3, but all of those are just old cases with one more dose. In 6 that grew an oxide or a nitride, it grew no metal, but nothing else either. For 7 precursors, its temperatures of decomposition were a mean 219 K from the published ones (42% of the absolute temperature; +162 K with its sign), or 120 K (23%; +40 K) if their carbon can become graphite, against 85 K for guessing their median. Many of the published ones are only upper bounds, and one is disputed. On the old cases, which are no test of the changes, it grew the metal in 19 of the 24 that did (RPBE in 4, and rev-vdW-DF2 in 2 if every adsorbate crowds every other), and wrongly in 3 of the 11 that didn't. It was off by 78 K (16%; +58 K) in 18 lowest reported temperatures of growth, against 47 K for guessing, and by 267 K (50%; +255 K) in 8 of decomposition, or 126 K (24%; +37 K) with graphite, against 86 K. Temperatures outside 50 to 650 °C count as those ends, and without graphite 9 of the 15 precursors didn't decompose below 650 °C. Most of the processes that grew the metal burn the ligands of Ru, Rh or Ir, and none confirms the model's growth from a chloride, or of a silicide or an aluminide. The model also missed our pass mark on published processes for Co, Cu, Ni, Pt, W and four nitrides, with no silicide or aluminide among them. They were listed beforehand, but the model was then changed after runs on closely related cycles, and a few weren't calculated. In rev-vdW-DF2 it grew the metal in 13 of 15 that did (7 if every adsorbate crowds every other, and 4 in RPBE), though two of those were only a Cu precursor's own decomposition. The count stayed at 13 until more of nitrogen's steps were added, which made it 14, but that came after these results had been seen, so the gain is no test. It grew the metal in just 2 of 12 more that had been set aside as poorer tests. It grew a conducting nitride in 2 of 10 that did, and only from 450 °C. Of 28 that gave an oxide, another nitride or nothing, it wrongly grew the conductor in 11 (4 with that crowding), and nothing in 14. With O₂ or O₃ as the only co-reactant, all 12 processes of Co, Cu, Ni and W really gave oxides, but it gave the metal in 7. It was off by a mean 122 K (23% of the absolute temperature; +89 K with its sign) in 11 lowest reported temperatures of growth, most of all on the nitrides, against 79 K for guessing their median. In 11 temperatures of decomposition, many only bounds and none on Cu or Ni, it was off by 264 K (51%; +264 K), or 135 K (26%; +84 K) with graphite, against 66 K. Those figures count as 650 °C the 2 that didn't grow below that, and the 7 that didn't decompose (1 with graphite)."], "members": [{"member": "Ir(100)", "note": "No temperature can be given in rev-vdW-DF2, r²SCAN+rVV10, optB88-vdW and RPBE. The precursor's carbon has no sink in the model's main runs, so any that stays shuts the face, and limits the growth by assumption. A lack of deposition by the precursor alone, or a window's upper end, is therefore no sign that it's stable. In the other limit, if its carbon can also become graphite with no barrier, which may be too easy, the precursor alone first goes on depositing at 150 °C in rev-vdW-DF2. Only bare C atoms and chains become graphite, so any other fragments can jam the face, and delay that by over 100 K."}, {"member": "Ir(111)", "note": "No temperature can be given in RPBE. With shared crowding, 623 K. As the precursor lands, a ligand already lets go of much of its hold on the metal, so its binding includes that, and its first barriers aren't those of the whole molecule. Whether a search finds such a form is partly chance, and can make similar precursors' binding differ by over 2 eV. The precursor's carbon has no sink in the model's main runs, so any that stays shuts the face, and limits the growth by assumption. A lack of deposition by the precursor alone, or a window's upper end, is therefore no sign that it's stable. In the other limit, if its carbon can also become graphite with no barrier, which may be too easy, the precursor alone first goes on depositing at 200 °C in rev-vdW-DF2. Only bare C atoms and chains become graphite, so any other fragments can jam the face, and delay that by over 100 K.", "rev-vdW-DF2": 673.0, "r²SCAN+rVV10": 573.0, "optB88-vdW": 648.0}, {"member": "Ir(211)", "note": "Perhaps lower in rev-vdW-DF2, r²SCAN+rVV10 and optB88-vdW. In the model all sites are alike, and each fragment and top has the best place that was found, so on this face every site can act as the step's edge, and the terraces have no paths of their own. As the precursor lands, a ligand already lets go of much of its hold on the metal, so its binding includes that, and its first barriers aren't those of the whole molecule. Whether a search finds such a form is partly chance, and can make similar precursors' binding differ by over 2 eV. The precursor's carbon has no sink in the model's main runs, so any that stays shuts the face, and limits the growth by assumption. A lack of deposition by the precursor alone, or a window's upper end, is therefore no sign that it's stable. In the other limit, if its carbon can also become graphite with no barrier, which may be too easy, the precursor alone first goes on depositing at 50 °C in rev-vdW-DF2. Only bare C atoms and chains become graphite, so any other fragments can jam the face, and delay that by over 100 K.", "rev-vdW-DF2": 323.0, "r²SCAN+rVV10": 323.0, "optB88-vdW": 323.0, "RPBE": 523.0}], "agreement": {"all methods but RPBE": {"on_each_member's_sign": {"agree": 2, "disagree": 0}, "on_each_pair's_order": {"agree": 1, "disagree": 0}}, "all methods": {"on_each_member's_sign": {"agree": 2, "disagree": 0}, "on_each_pair's_order": {"agree": 1, "disagree": 0}}, "r²SCAN+rVV10 against rev-vdW-DF2": {"on_each_member's_sign": {"agree": 2, "disagree": 0}, "on_each_pair's_order": {"agree": 1, "disagree": 0}, "mean_difference": -50.0, "mean_absolute_difference_as_percent_of_the_mean_size": 10.0, "mean_absolute_difference_in_changes_between_members_as_percent_of_their_mean_size": 28.6}, "optB88-vdW against rev-vdW-DF2": {"on_each_member's_sign": {"agree": 2, "disagree": 0}, "on_each_pair's_order": {"agree": 1, "disagree": 0}, "mean_difference": -12.5, "mean_absolute_difference_as_percent_of_the_mean_size": 2.5, "mean_absolute_difference_in_changes_between_members_as_percent_of_their_mean_size": 7.1}}}, {"quantity": "the lowest temperature at which one dose of the precursor by itself leaves a C atom a nm² in broken ligands, in K", "methods_and_checks": ["Our own mean-field simulations of thermal ALD on one face of the film, every 25 °C from 50 to 650 °C, with rate constants from plane-wave DFT: rev-vdW-DF2's structures and vibrations, and each functional's single points. Doses are 10 Pa of the precursor for 2 s and 100 Pa of each co-reactant for 10 s. optB88-vdW is close kin to rev-vdW-DF2, and RPBE has no dispersion, which can give a molecule a false barrier to landing. The model has only the film's own surface and buries free carbon only where a quantity says so, so it can miss the decomposition that ends a real window. It assumes that by-products never return, so that an uphill cycle can run, that a dose of Si or B limits itself, and that just one layer of a compound film can react in a cycle, and mixes freely. It also assumes that H and a co-reactant's own species don't crowd the precursor's, though in DFT's layers they do. Many windows rest on that, so a note gives rev-vdW-DF2's value with shared crowding where it differs. Each cycle has its own list of steps, whose choice can change a carbon-bearing precursor's growth hundreds of times, and decide whether there is any. A full layer can jam, since a step's products need their whole size in it, which can give a false lack of growth. Growth can be very sensitive to those sizes: making one residue 7% smaller cut one cycle's a hundredfold, and giving fragments that differ only in H their own sizes, in place of one, moved some onsets by over 200 K, in several functionals alike. Growth counts as the film's where it's near its composition, the precursor doesn't go on depositing with its residues, and no one foreign solid stays favoured, with over one atom a nm² of its foreign elements on the face, through all the doses (in unlimited growth, the precursor's) of the last cycle, or of most of the last ones where they swing. One usually is after some dose, so a real film may be impure. Growth doesn't count as self-limited where a longer dose of the precursor, or of a co-reactant with Al or Zn, was found to raise the deposit steeply, to several layers. All four functionals put every checked deposition from a halide, a carbonyl or RuO4 too far uphill, by about half of its enthalpy's mean size, so a lack of growth, or etching, may be false even where they agree. This model missed our pass mark against published processes (70% of each outcome right, and temperatures within 50 K, better than guessing their median and 75% in order). So did an earlier version, whose cases guided its changes. It ran at its own doses, on flat faces, and is fitted to no case, but wasn't built blind to any. Growth counted, self-limited or not, at any temperature that the paper tried, unless one foreign solid stayed favoured. The figures are rev-vdW-DF2's. Its new cases are too few for a pass. Of 6 processes that grew the metal, it grew it in 3, but all of those are just old cases with one more dose. In 6 that grew an oxide or a nitride, it grew no metal, but nothing else either. For 7 precursors, its temperatures of decomposition were a mean 219 K from the published ones (42% of the absolute temperature; +162 K with its sign), or 120 K (23%; +40 K) if their carbon can become graphite, against 85 K for guessing their median. Many of the published ones are only upper bounds, and one is disputed. On the old cases, which are no test of the changes, it grew the metal in 19 of the 24 that did (RPBE in 4, and rev-vdW-DF2 in 2 if every adsorbate crowds every other), and wrongly in 3 of the 11 that didn't. It was off by 78 K (16%; +58 K) in 18 lowest reported temperatures of growth, against 47 K for guessing, and by 267 K (50%; +255 K) in 8 of decomposition, or 126 K (24%; +37 K) with graphite, against 86 K. Temperatures outside 50 to 650 °C count as those ends, and without graphite 9 of the 15 precursors didn't decompose below 650 °C. Most of the processes that grew the metal burn the ligands of Ru, Rh or Ir, and none confirms the model's growth from a chloride, or of a silicide or an aluminide. The model also missed our pass mark on published processes for Co, Cu, Ni, Pt, W and four nitrides, with no silicide or aluminide among them. They were listed beforehand, but the model was then changed after runs on closely related cycles, and a few weren't calculated. In rev-vdW-DF2 it grew the metal in 13 of 15 that did (7 if every adsorbate crowds every other, and 4 in RPBE), though two of those were only a Cu precursor's own decomposition. The count stayed at 13 until more of nitrogen's steps were added, which made it 14, but that came after these results had been seen, so the gain is no test. It grew the metal in just 2 of 12 more that had been set aside as poorer tests. It grew a conducting nitride in 2 of 10 that did, and only from 450 °C. Of 28 that gave an oxide, another nitride or nothing, it wrongly grew the conductor in 11 (4 with that crowding), and nothing in 14. With O₂ or O₃ as the only co-reactant, all 12 processes of Co, Cu, Ni and W really gave oxides, but it gave the metal in 7. It was off by a mean 122 K (23% of the absolute temperature; +89 K with its sign) in 11 lowest reported temperatures of growth, most of all on the nitrides, against 79 K for guessing their median. In 11 temperatures of decomposition, many only bounds and none on Cu or Ni, it was off by 264 K (51%; +264 K), or 135 K (26%; +84 K) with graphite, against 66 K. Those figures count as 650 °C the 2 that didn't grow below that, and the 7 that didn't decompose (1 with graphite)."], "members": [{"member": "Ir(100)", "note": "Perhaps lower in rev-vdW-DF2, r²SCAN+rVV10 and optB88-vdW. The precursor's carbon has no sink in the model's main runs, so any that stays shuts the face, and limits the growth by assumption. A lack of deposition by the precursor alone, or a window's upper end, is therefore no sign that it's stable. In the other limit, if its carbon can also become graphite with no barrier, which may be too easy, the precursor alone first goes on depositing at 150 °C in rev-vdW-DF2. Only bare C atoms and chains become graphite, so any other fragments can jam the face, and delay that by over 100 K.", "rev-vdW-DF2": 323.0, "r²SCAN+rVV10": 323.0, "optB88-vdW": 323.0, "RPBE": 698.0}, {"member": "Ir(111)", "note": "None up to 923 K in RPBE. Perhaps lower in rev-vdW-DF2, r²SCAN+rVV10 and optB88-vdW. As the precursor lands, a ligand already lets go of much of its hold on the metal, so its binding includes that, and its first barriers aren't those of the whole molecule. Whether a search finds such a form is partly chance, and can make similar precursors' binding differ by over 2 eV. The precursor's carbon has no sink in the model's main runs, so any that stays shuts the face, and limits the growth by assumption. A lack of deposition by the precursor alone, or a window's upper end, is therefore no sign that it's stable. In the other limit, if its carbon can also become graphite with no barrier, which may be too easy, the precursor alone first goes on depositing at 200 °C in rev-vdW-DF2. Only bare C atoms and chains become graphite, so any other fragments can jam the face, and delay that by over 100 K.", "rev-vdW-DF2": 323.0, "r²SCAN+rVV10": 323.0, "optB88-vdW": 323.0}, {"member": "Ir(211)", "note": "Perhaps lower in rev-vdW-DF2, r²SCAN+rVV10, optB88-vdW and RPBE. In the model all sites are alike, and each fragment and top has the best place that was found, so on this face every site can act as the step's edge, and the terraces have no paths of their own. As the precursor lands, a ligand already lets go of much of its hold on the metal, so its binding includes that, and its first barriers aren't those of the whole molecule. Whether a search finds such a form is partly chance, and can make similar precursors' binding differ by over 2 eV. The precursor's carbon has no sink in the model's main runs, so any that stays shuts the face, and limits the growth by assumption. A lack of deposition by the precursor alone, or a window's upper end, is therefore no sign that it's stable. In the other limit, if its carbon can also become graphite with no barrier, which may be too easy, the precursor alone first goes on depositing at 50 °C in rev-vdW-DF2. Only bare C atoms and chains become graphite, so any other fragments can jam the face, and delay that by over 100 K.", "rev-vdW-DF2": 323.0, "r²SCAN+rVV10": 323.0, "optB88-vdW": 323.0, "RPBE": 323.0}], "agreement": {"all methods but RPBE": {"on_each_member's_sign": {"agree": 3, "disagree": 0}, "on_each_pair's_order": {"agree": 0, "disagree": 0, "too_close_to_tell": 3}}, "all methods": {"on_each_member's_sign": {"agree": 3, "disagree": 0}, "on_each_pair's_order": {"agree": 0, "disagree": 0, "too_close_to_tell": 3}}, "r²SCAN+rVV10 against rev-vdW-DF2": {"on_each_member's_sign": {"agree": 3, "disagree": 0}, "on_each_pair's_order": {"agree": 0, "disagree": 0, "too_close_to_tell": 3}, "mean_difference": 0.0, "mean_absolute_difference_as_percent_of_the_mean_size": 0.0, "mean_absolute_difference_in_changes_between_members_as_percent_of_their_mean_size": null}, "optB88-vdW against rev-vdW-DF2": {"on_each_member's_sign": {"agree": 3, "disagree": 0}, "on_each_pair's_order": {"agree": 0, "disagree": 0, "too_close_to_tell": 3}, "mean_difference": 0.0, "mean_absolute_difference_as_percent_of_the_mean_size": 0.0, "mean_absolute_difference_in_changes_between_members_as_percent_of_their_mean_size": null}, "RPBE against rev-vdW-DF2": {"on_each_member's_sign": {"agree": 2, "disagree": 0}, "on_each_pair's_order": {"agree": 0, "disagree": 0, "too_close_to_tell": 1}, "mean_difference": 188.0, "mean_absolute_difference_as_percent_of_the_mean_size": 58.0, "mean_absolute_difference_in_changes_between_members_as_percent_of_their_mean_size": null}}}, {"quantity": "the lowest temperature at which the precursor by itself goes on depositing if its carbon can also become graphite with no barrier, in K", "methods_and_checks": ["Our own mean-field simulations of thermal ALD on one face of the film, every 25 °C from 50 to 650 °C, with rate constants from plane-wave DFT: rev-vdW-DF2's structures and vibrations, and each functional's single points. Doses are 10 Pa of the precursor for 2 s and 100 Pa of each co-reactant for 10 s. optB88-vdW is close kin to rev-vdW-DF2, and RPBE has no dispersion, which can give a molecule a false barrier to landing. The model has only the film's own surface and buries free carbon only where a quantity says so, so it can miss the decomposition that ends a real window. It assumes that by-products never return, so that an uphill cycle can run, that a dose of Si or B limits itself, and that just one layer of a compound film can react in a cycle, and mixes freely. It also assumes that H and a co-reactant's own species don't crowd the precursor's, though in DFT's layers they do. Many windows rest on that, so a note gives rev-vdW-DF2's value with shared crowding where it differs. Each cycle has its own list of steps, whose choice can change a carbon-bearing precursor's growth hundreds of times, and decide whether there is any. A full layer can jam, since a step's products need their whole size in it, which can give a false lack of growth. Growth can be very sensitive to those sizes: making one residue 7% smaller cut one cycle's a hundredfold, and giving fragments that differ only in H their own sizes, in place of one, moved some onsets by over 200 K, in several functionals alike. Growth counts as the film's where it's near its composition, the precursor doesn't go on depositing with its residues, and no one foreign solid stays favoured, with over one atom a nm² of its foreign elements on the face, through all the doses (in unlimited growth, the precursor's) of the last cycle, or of most of the last ones where they swing. One usually is after some dose, so a real film may be impure. Growth doesn't count as self-limited where a longer dose of the precursor, or of a co-reactant with Al or Zn, was found to raise the deposit steeply, to several layers. All four functionals put every checked deposition from a halide, a carbonyl or RuO4 too far uphill, by about half of its enthalpy's mean size, so a lack of growth, or etching, may be false even where they agree. This model missed our pass mark against published processes (70% of each outcome right, and temperatures within 50 K, better than guessing their median and 75% in order). So did an earlier version, whose cases guided its changes. It ran at its own doses, on flat faces, and is fitted to no case, but wasn't built blind to any. Growth counted, self-limited or not, at any temperature that the paper tried, unless one foreign solid stayed favoured. The figures are rev-vdW-DF2's. Its new cases are too few for a pass. Of 6 processes that grew the metal, it grew it in 3, but all of those are just old cases with one more dose. In 6 that grew an oxide or a nitride, it grew no metal, but nothing else either. For 7 precursors, its temperatures of decomposition were a mean 219 K from the published ones (42% of the absolute temperature; +162 K with its sign), or 120 K (23%; +40 K) if their carbon can become graphite, against 85 K for guessing their median. Many of the published ones are only upper bounds, and one is disputed. On the old cases, which are no test of the changes, it grew the metal in 19 of the 24 that did (RPBE in 4, and rev-vdW-DF2 in 2 if every adsorbate crowds every other), and wrongly in 3 of the 11 that didn't. It was off by 78 K (16%; +58 K) in 18 lowest reported temperatures of growth, against 47 K for guessing, and by 267 K (50%; +255 K) in 8 of decomposition, or 126 K (24%; +37 K) with graphite, against 86 K. Temperatures outside 50 to 650 °C count as those ends, and without graphite 9 of the 15 precursors didn't decompose below 650 °C. Most of the processes that grew the metal burn the ligands of Ru, Rh or Ir, and none confirms the model's growth from a chloride, or of a silicide or an aluminide. The model also missed our pass mark on published processes for Co, Cu, Ni, Pt, W and four nitrides, with no silicide or aluminide among them. They were listed beforehand, but the model was then changed after runs on closely related cycles, and a few weren't calculated. In rev-vdW-DF2 it grew the metal in 13 of 15 that did (7 if every adsorbate crowds every other, and 4 in RPBE), though two of those were only a Cu precursor's own decomposition. The count stayed at 13 until more of nitrogen's steps were added, which made it 14, but that came after these results had been seen, so the gain is no test. It grew the metal in just 2 of 12 more that had been set aside as poorer tests. It grew a conducting nitride in 2 of 10 that did, and only from 450 °C. Of 28 that gave an oxide, another nitride or nothing, it wrongly grew the conductor in 11 (4 with that crowding), and nothing in 14. With O₂ or O₃ as the only co-reactant, all 12 processes of Co, Cu, Ni and W really gave oxides, but it gave the metal in 7. It was off by a mean 122 K (23% of the absolute temperature; +89 K with its sign) in 11 lowest reported temperatures of growth, most of all on the nitrides, against 79 K for guessing their median. In 11 temperatures of decomposition, many only bounds and none on Cu or Ni, it was off by 264 K (51%; +264 K), or 135 K (26%; +84 K) with graphite, against 66 K. Those figures count as 650 °C the 2 that didn't grow below that, and the 7 that didn't decompose (1 with graphite)."], "members": [{"member": "Ir(100)", "note": "No temperature can be given in RPBE. With shared crowding, 473 K. The precursor's carbon has no sink in the model's main runs, so any that stays shuts the face, and limits the growth by assumption. A lack of deposition by the precursor alone, or a window's upper end, is therefore no sign that it's stable. In the other limit, if its carbon can also become graphite with no barrier, which may be too easy, the precursor alone first goes on depositing at 150 °C in rev-vdW-DF2. Only bare C atoms and chains become graphite, so any other fragments can jam the face, and delay that by over 100 K.", "rev-vdW-DF2": 423.0, "r²SCAN+rVV10": 448.0, "optB88-vdW": 423.0}, {"member": "Ir(111)", "note": "No temperature can be given in RPBE. As the precursor lands, a ligand already lets go of much of its hold on the metal, so its binding includes that, and its first barriers aren't those of the whole molecule. Whether a search finds such a form is partly chance, and can make similar precursors' binding differ by over 2 eV. The precursor's carbon has no sink in the model's main runs, so any that stays shuts the face, and limits the growth by assumption. A lack of deposition by the precursor alone, or a window's upper end, is therefore no sign that it's stable. In the other limit, if its carbon can also become graphite with no barrier, which may be too easy, the precursor alone first goes on depositing at 200 °C in rev-vdW-DF2. Only bare C atoms and chains become graphite, so any other fragments can jam the face, and delay that by over 100 K.", "rev-vdW-DF2": 473.0, "r²SCAN+rVV10": 523.0, "optB88-vdW": 473.0}, {"member": "Ir(211)", "note": "Perhaps lower in rev-vdW-DF2, r²SCAN+rVV10 and optB88-vdW. In the model all sites are alike, and each fragment and top has the best place that was found, so on this face every site can act as the step's edge, and the terraces have no paths of their own. As the precursor lands, a ligand already lets go of much of its hold on the metal, so its binding includes that, and its first barriers aren't those of the whole molecule. Whether a search finds such a form is partly chance, and can make similar precursors' binding differ by over 2 eV. The precursor's carbon has no sink in the model's main runs, so any that stays shuts the face, and limits the growth by assumption. A lack of deposition by the precursor alone, or a window's upper end, is therefore no sign that it's stable. In the other limit, if its carbon can also become graphite with no barrier, which may be too easy, the precursor alone first goes on depositing at 50 °C in rev-vdW-DF2. Only bare C atoms and chains become graphite, so any other fragments can jam the face, and delay that by over 100 K.", "rev-vdW-DF2": 323.0, "r²SCAN+rVV10": 323.0, "optB88-vdW": 323.0, "RPBE": 523.0}], "agreement": {"all methods but RPBE": {"on_each_member's_sign": {"agree": 3, "disagree": 0}, "on_each_pair's_order": {"agree": 3, "disagree": 0}}, "all methods": {"on_each_member's_sign": {"agree": 3, "disagree": 0}, "on_each_pair's_order": {"agree": 3, "disagree": 0}}, "r²SCAN+rVV10 against rev-vdW-DF2": {"on_each_member's_sign": {"agree": 3, "disagree": 0}, "on_each_pair's_order": {"agree": 3, "disagree": 0}, "mean_absolute_difference_as_percent_of_the_mean_size": 6.2, "mean_absolute_difference_in_changes_between_members_as_percent_of_their_mean_size": 33.3}, "optB88-vdW against rev-vdW-DF2": {"on_each_member's_sign": {"agree": 3, "disagree": 0}, "on_each_pair's_order": {"agree": 3, "disagree": 0}, "mean_difference": 0.0, "mean_absolute_difference_as_percent_of_the_mean_size": 0.0, "mean_absolute_difference_in_changes_between_members_as_percent_of_their_mean_size": 0.0}}}, {"quantity": "the width of the film's window of self-limited growth up to 400 °C, in K (25 for each temperature in it)", "methods_and_checks": ["Our own mean-field simulations of thermal ALD on one face of the film, every 25 °C from 50 to 650 °C, with rate constants from plane-wave DFT: rev-vdW-DF2's structures and vibrations, and each functional's single points. Doses are 10 Pa of the precursor for 2 s and 100 Pa of each co-reactant for 10 s. optB88-vdW is close kin to rev-vdW-DF2, and RPBE has no dispersion, which can give a molecule a false barrier to landing. The model has only the film's own surface and buries free carbon only where a quantity says so, so it can miss the decomposition that ends a real window. It assumes that by-products never return, so that an uphill cycle can run, that a dose of Si or B limits itself, and that just one layer of a compound film can react in a cycle, and mixes freely. It also assumes that H and a co-reactant's own species don't crowd the precursor's, though in DFT's layers they do. Many windows rest on that, so a note gives rev-vdW-DF2's value with shared crowding where it differs. Each cycle has its own list of steps, whose choice can change a carbon-bearing precursor's growth hundreds of times, and decide whether there is any. A full layer can jam, since a step's products need their whole size in it, which can give a false lack of growth. Growth can be very sensitive to those sizes: making one residue 7% smaller cut one cycle's a hundredfold, and giving fragments that differ only in H their own sizes, in place of one, moved some onsets by over 200 K, in several functionals alike. Growth counts as the film's where it's near its composition, the precursor doesn't go on depositing with its residues, and no one foreign solid stays favoured, with over one atom a nm² of its foreign elements on the face, through all the doses (in unlimited growth, the precursor's) of the last cycle, or of most of the last ones where they swing. One usually is after some dose, so a real film may be impure. Growth doesn't count as self-limited where a longer dose of the precursor, or of a co-reactant with Al or Zn, was found to raise the deposit steeply, to several layers. All four functionals put every checked deposition from a halide, a carbonyl or RuO4 too far uphill, by about half of its enthalpy's mean size, so a lack of growth, or etching, may be false even where they agree. This model missed our pass mark against published processes (70% of each outcome right, and temperatures within 50 K, better than guessing their median and 75% in order). So did an earlier version, whose cases guided its changes. It ran at its own doses, on flat faces, and is fitted to no case, but wasn't built blind to any. Growth counted, self-limited or not, at any temperature that the paper tried, unless one foreign solid stayed favoured. The figures are rev-vdW-DF2's. Its new cases are too few for a pass. Of 6 processes that grew the metal, it grew it in 3, but all of those are just old cases with one more dose. In 6 that grew an oxide or a nitride, it grew no metal, but nothing else either. For 7 precursors, its temperatures of decomposition were a mean 219 K from the published ones (42% of the absolute temperature; +162 K with its sign), or 120 K (23%; +40 K) if their carbon can become graphite, against 85 K for guessing their median. Many of the published ones are only upper bounds, and one is disputed. On the old cases, which are no test of the changes, it grew the metal in 19 of the 24 that did (RPBE in 4, and rev-vdW-DF2 in 2 if every adsorbate crowds every other), and wrongly in 3 of the 11 that didn't. It was off by 78 K (16%; +58 K) in 18 lowest reported temperatures of growth, against 47 K for guessing, and by 267 K (50%; +255 K) in 8 of decomposition, or 126 K (24%; +37 K) with graphite, against 86 K. Temperatures outside 50 to 650 °C count as those ends, and without graphite 9 of the 15 precursors didn't decompose below 650 °C. Most of the processes that grew the metal burn the ligands of Ru, Rh or Ir, and none confirms the model's growth from a chloride, or of a silicide or an aluminide. The model also missed our pass mark on published processes for Co, Cu, Ni, Pt, W and four nitrides, with no silicide or aluminide among them. They were listed beforehand, but the model was then changed after runs on closely related cycles, and a few weren't calculated. In rev-vdW-DF2 it grew the metal in 13 of 15 that did (7 if every adsorbate crowds every other, and 4 in RPBE), though two of those were only a Cu precursor's own decomposition. The count stayed at 13 until more of nitrogen's steps were added, which made it 14, but that came after these results had been seen, so the gain is no test. It grew the metal in just 2 of 12 more that had been set aside as poorer tests. It grew a conducting nitride in 2 of 10 that did, and only from 450 °C. Of 28 that gave an oxide, another nitride or nothing, it wrongly grew the conductor in 11 (4 with that crowding), and nothing in 14. With O₂ or O₃ as the only co-reactant, all 12 processes of Co, Cu, Ni and W really gave oxides, but it gave the metal in 7. It was off by a mean 122 K (23% of the absolute temperature; +89 K with its sign) in 11 lowest reported temperatures of growth, most of all on the nitrides, against 79 K for guessing their median. In 11 temperatures of decomposition, many only bounds and none on Cu or Ni, it was off by 264 K (51%; +264 K), or 135 K (26%; +84 K) with graphite, against 66 K. Those figures count as 650 °C the 2 that didn't grow below that, and the 7 that didn't decompose (1 with graphite)."], "members": [{"member": "Ir(100)", "note": "With shared crowding, 0 K. The precursor's own deposition leaves 0 K of rev-vdW-DF2's window if its carbon can also become graphite with no barrier. At 375 °C rev-vdW-DF2 favours solid C after Ir(CH2CHCH2)3, by 1.09 eV an atom. The model keeps such atoms on top, for another dose to remove, so a real film may be less pure, or that solid. The precursor's carbon has no sink in the model's main runs, so any that stays shuts the face, and limits the growth by assumption. A lack of deposition by the precursor alone, or a window's upper end, is therefore no sign that it's stable. In the other limit, if its carbon can also become graphite with no barrier, which may be too easy, the precursor alone first goes on depositing at 150 °C in rev-vdW-DF2. Only bare C atoms and chains become graphite, so any other fragments can jam the face, and delay that by over 100 K. At 300 °C in optB88-vdW the cycles don't settle, but swing, and their mean is given. Such swings need the model's uniform layer, and may not be real.", "RPBE": 0.0}, {"member": "Ir(111)", "note": "With shared crowding, 0 K. The precursor's own deposition leaves 0 K of rev-vdW-DF2's window if its carbon can also become graphite with no barrier. At 375 °C rev-vdW-DF2 favours solid C after Ir(CH2CHCH2)3, by 1.14 eV an atom. The model keeps such atoms on top, for another dose to remove, so a real film may be less pure, or that solid. As the precursor lands, a ligand already lets go of much of its hold on the metal, so its binding includes that, and its first barriers aren't those of the whole molecule. Whether a search finds such a form is partly chance, and can make similar precursors' binding differ by over 2 eV. The precursor's carbon has no sink in the model's main runs, so any that stays shuts the face, and limits the growth by assumption. A lack of deposition by the precursor alone, or a window's upper end, is therefore no sign that it's stable. In the other limit, if its carbon can also become graphite with no barrier, which may be too easy, the precursor alone first goes on depositing at 200 °C in rev-vdW-DF2. Only bare C atoms and chains become graphite, so any other fragments can jam the face, and delay that by over 100 K.", "r²SCAN+rVV10": 0.0, "optB88-vdW": 50.0, "RPBE": 0.0}, {"member": "Ir(211)", "note": "With shared crowding, 0 K. The precursor's own deposition leaves 0 K of rev-vdW-DF2's window if its carbon can also become graphite with no barrier. At 300 °C rev-vdW-DF2 favours solid C after Ir(CH2CHCH2)3, by 1.25 eV an atom. The model keeps such atoms on top, for another dose to remove, so a real film may be less pure, or that solid. In the model all sites are alike, and each fragment and top has the best place that was found, so on this face every site can act as the step's edge, and the terraces have no paths of their own. As the precursor lands, a ligand already lets go of much of its hold on the metal, so its binding includes that, and its first barriers aren't those of the whole molecule. Whether a search finds such a form is partly chance, and can make similar precursors' binding differ by over 2 eV. The precursor's carbon has no sink in the model's main runs, so any that stays shuts the face, and limits the growth by assumption. A lack of deposition by the precursor alone, or a window's upper end, is therefore no sign that it's stable. In the other limit, if its carbon can also become graphite with no barrier, which may be too easy, the precursor alone first goes on depositing at 50 °C in rev-vdW-DF2. Only bare C atoms and chains become graphite, so any other fragments can jam the face, and delay that by over 100 K. Growth counts as self-limited at 250 to 300 °C in rev-vdW-DF2; 350 °C in r²SCAN+rVV10; 100 and 250 to 300 °C in optB88-vdW, though it's unlimited at a lower temperature. Only thresholds tell the two apart, so it may still rise in step with the dose. ", "RPBE": 0.0}]}]}